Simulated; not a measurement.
{"series": "Single impacts of Ar at 25 eV on bare Si(111), with adatoms and rest atoms (2×2), along the normal", "what_changes": "the aim", "about": "These values are gathered from the members' own records, and the series may have further members that aren't given here. A pair of members is compared in the methods that have both. The methods disagree on it if two put it in opposite orders, each by more than any stated margin, and it's otherwise too close to tell if one is within that margin. Signs are counted likewise. A percentage is null where the mean size is within the margin. Agreement between methods doesn't show that they're right.", "quantities": [{"quantity": "the share of its energy that the projectile takes away, in %", "methods_and_checks": ["Each value is from one trajectory of a neutral atom into a slab at rest, by Born–Oppenheimer dynamics in VASP in the functional that is named. It hasn't been checked against measurements. The periodic cells are small, which can change what leaves and the damage. Such cells were tested against much larger ones with Ar, on a learned potential. Where either cell lost an atom off its top, both lost as many in about 70%. The counts of broken bonds differed by 28% of their mean. Bonds are judged by distance."], "members": [{"member": "a point 0.1 Å from the highest Si atom", "note": "In r²SCAN: The Ar is reflected, and keeps 1.11 eV (4.4% of its energy). Knocked out through the back: Si. The impact reaches the slab's back, so the slab wasn't relaxed. Its own record lists a doubt.", "r²SCAN": 4.4}, {"member": "point 1 of an evenly scattered sequence", "note": "In r²SCAN: The Ar is reflected, and keeps 3.31 eV (13.2% of its energy). Nothing else leaves within 540 fs. Once relaxed, atoms of the slab that have moved by over 1 Å: 6 Si (the deepest began 2.4 Å beneath the host's top), of which 1 took a like atom's place. The furthest move is 3.01 Å. Bonds between its remaining atoms that are broken: 8 Si–Si. New ones: 9 Si–Si (2.31 to 2.54 Å). Its own record lists a doubt.", "r²SCAN": 13.2}]}, {"quantity": "the projectile's greatest depth beneath the host's highest atom, in Å", "methods_and_checks": ["Each value is from one trajectory of a neutral atom into a slab at rest, by Born–Oppenheimer dynamics in VASP in the functional that is named. It hasn't been checked against measurements."], "members": [{"member": "a point 0.1 Å from the highest Si atom", "note": "Its own record lists a doubt.", "r²SCAN": -0.92}, {"member": "point 1 of an evenly scattered sequence", "note": "Its own record lists a doubt.", "r²SCAN": 3.28}]}, {"quantity": "the greatest kinetic energy of any of the slab's atoms, in eV", "methods_and_checks": ["Each value is from one trajectory of a neutral atom into a slab at rest, by Born–Oppenheimer dynamics in VASP in the functional that is named. It hasn't been checked against measurements."], "members": [{"member": "a point 0.1 Å from the highest Si atom", "note": "Its own record lists a doubt.", "r²SCAN": 17.34}, {"member": "point 1 of an evenly scattered sequence", "note": "Its own record lists a doubt.", "r²SCAN": 4.23}]}, {"quantity": "the potential energy at the step with the greatest force on the projectile, in eV", "methods_and_checks": ["Single points in VASP on structures from one r²SCAN trajectory for each member, counted from the slab at rest and the projectile far away. All the methods share those structures, and what an impact leaves is partly chance, so their agreement doesn't make a jump between members a trend. No such energy has been checked against a measurement."], "members": [{"member": "a point 0.1 Å from the highest Si atom", "note": "Its own record lists a doubt.", "r²SCAN": 10.92, "r²SCAN+rVV10": 10.82, "PBEsol": 10.69, "RPBE": 11.51}, {"member": "point 1 of an evenly scattered sequence", "note": "Its own record lists a doubt.", "r²SCAN": 9.81, "r²SCAN+rVV10": 9.65, "PBEsol": 9.13, "RPBE": 10.23}], "agreement": {"margin": 0.2, "all methods": {"on_each_member's_sign": {"agree": 2, "disagree": 0}, "on_each_pair's_order": {"agree": 1, "disagree": 0}}, "r²SCAN+rVV10 against r²SCAN": {"on_each_member's_sign": {"agree": 2, "disagree": 0}, "on_each_pair's_order": {"agree": 1, "disagree": 0}, "mean_difference": -0.13, "mean_absolute_difference_as_percent_of_the_mean_size": 1.3, "mean_absolute_difference_in_changes_between_members_as_percent_of_their_mean_size": 5.4}, "PBEsol against r²SCAN": {"on_each_member's_sign": {"agree": 2, "disagree": 0}, "on_each_pair's_order": {"agree": 1, "disagree": 0}, "mean_difference": -0.455, "mean_absolute_difference_as_percent_of_the_mean_size": 4.4, "mean_absolute_difference_in_changes_between_members_as_percent_of_their_mean_size": 40.5}, "RPBE against r²SCAN": {"on_each_member's_sign": {"agree": 2, "disagree": 0}, "on_each_pair's_order": {"agree": 1, "disagree": 0}, "mean_difference": 0.505, "mean_absolute_difference_as_percent_of_the_mean_size": 4.9, "mean_absolute_difference_in_changes_between_members_as_percent_of_their_mean_size": 15.3}}}]}